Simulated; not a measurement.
{"formula": "TiMn5Rh6", "space_group": "Cmmm", "property": "Bader charges", "method": {"name": "r²SCAN, with Bader's analysis of the density", "program": "our DFT code", "known_error": "In our tests on over 100 crystals, our DFT code's and VASP's mean charges of an element differed by 0.01 e in the median, and by about 0.3 e at most, in perchlorates, where our DFT code's match a calculation with all the electrons."}, "notes": ["A Bader charge is not an oxidation state: in a salt it's usually smaller, and in an alloy it also counts how the atoms share the space.", "Our own script averages the atoms' charges, and gives any maximum of the density on a bond between two like atoms of a non-metal or metalloid to those atoms.", "Electrons between the atoms, as in an electride, count as an atom's unless the density has a maximum there.", "The remaining notes are on the crystal's structure and ground state.", "r²SCAN can give a metal moments that are too large, or that the real one lacks, and can choose the wrong order.", "r²SCAN's large moments on Mn made several metals' volumes over 5% too large in our tests."], "structure": {"cell": {"a": 4.293, "b": 12.898, "c": 6.09}, "sites": [["Ti", "2a", 0, 0, 0], ["Mn", "2d", 0, 0, 0.5], ["Mn", "4i", 0, 0.3308, 0], ["Mn", "4j", 0, 0.3341, 0.5], ["Rh", "4l", 0, 0.5, 0.2448], ["Rh", "8n", 0, 0.1653, 0.2482]], "relaxed_in": "r²SCAN", "starting_structure": "a guess, made by putting other elements into another crystal's structure, and relaxing or resizing it with learned potentials"}, "values": {"mean_charges_e": {"Ti": 1.54, "Mn": 0.79, "Rh": -0.92}, "mean_basin_volumes_Å3": {"Ti": 8.9, "Mn": 10.5, "Rh": 17.8}}, "ground_state": {"method": "r²SCAN", "program": "our DFT code", "energy_above_hull_meV_per_atom": 0, "magnetic_order": "ferromagnetic"}, "run_times": {"this_property": ["Our DFT code, r²SCAN single point with Bader charges (12 atoms, 540 k-points, spin-polarised): 30 s on 16 vCPUs (AMD EPYC)."]}}